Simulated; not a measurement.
{"series": "Selective deposition: Ru(tmm)(CO)₃ [tricarbonyl(trimethylenemethane)ruthenium] on a layer of pyridine on each surface", "what_changes": "the surface", "about": "These values are gathered from the members' own records, and the series may have further members that aren't given here. A pair of members is compared in the methods that have both. The methods disagree on it if two put it in opposite orders, each by more than any stated margin, and it's otherwise too close to tell if one is within that margin. Signs are counted likewise. A percentage is null where the mean size is within the margin. Agreement between methods doesn't show that they're right.", "quantities": [{"quantity": "the whole precursor's adsorption energy on the full layer, in eV", "methods_and_checks": ["Plane-wave PAW DFT on slabs in the DFT code. Learned potentials proposed the structures, r²SCAN+rVV10 converged them, and any other method is a single point on those. Energies have no zero-point terms. Each member has the fastest of its searched reactions, by transition-state theory at 250 °C and 10 Pa, so the sort can change along the series. A product can fall back until its by-product leaves, or until a further step uses it up, which is assumed to take a second. An H atom that splits off an arriving molecule on a metal is assumed not to return. The layer is one packing in a small periodic cell, on an ideal slab, and a missing molecule repeats in every cell. A real layer has a range of gaps, and boundaries and dirt, and can spread aside to make room. A co-reactant can also change it, as by hydrolysing a silane's remaining ligands. So these numbers don't say whether a real film grows. No barrier in a layer has been checked against a measurement. Forty cases on layers were searched again, from another seed and with twice the effort. In r²SCAN+rVV10, 76 bound states moved by 0.06 eV on average (5% of the binding), and three were lower by 0.2 to 0.9 eV. 126 reactions' tops moved by 0.15 eV (13% of their mean distance from the gas's level): 12 were lower by 0.2 to 1.3 eV, and 14 higher by 0.2 to 1.0. So the fastest rate at 250 °C moved over a hundredfold on 17 of 75 faces. Both searches share their potentials and their rules for sites, and can miss the same path. These are calculated steps on ideal slabs, and no forecast of whether or where a film grows, even where the methods agree. A rule that we built on such steps called 22 of 50 published cases of selective deposition rightly (44%), where always saying “no selectivity” gets 25."], "members": [{"member": "a disordered RuO₂ layer on Ru(0001), with 3.8 OH per nm² (a model of ruthenium's native oxide)", "r²SCAN+rVV10": -1.08, "rev-vdW-DF2": -0.91, "optB88-vdW": -1.2}, {"member": "amorphous MoO₃ with 4.1 OH per nm² (a model of molybdenum's native oxide)", "r²SCAN+rVV10": -0.89, "rev-vdW-DF2": -0.74, "optB88-vdW": -1.04, "HSE06-D3(BJ)": -0.95}, {"member": "amorphous TiO₂ with 4.1 OH per nm²", "r²SCAN+rVV10": -0.75, "rev-vdW-DF2": -0.61, "optB88-vdW": -0.86, "HSE06-D3(BJ)": -0.84, "ωB97M-V": -0.79}, {"member": "bare C54-TiSi₂(001)", "r²SCAN+rVV10": -0.69, "rev-vdW-DF2": -0.58, "optB88-vdW": -0.82}, {"member": "bare Cu(111)", "r²SCAN+rVV10": -0.5, "rev-vdW-DF2": -0.43, "optB88-vdW": -0.61}, {"member": "bare Mo(110)", "r²SCAN+rVV10": -0.5, "rev-vdW-DF2": -0.42, "optB88-vdW": -0.62}, {"member": "bare Pt(111)", "r²SCAN+rVV10": -0.51, "rev-vdW-DF2": -0.43, "optB88-vdW": -0.63}, {"member": "bare Ru(0001)", "r²SCAN+rVV10": -0.44, "rev-vdW-DF2": -0.37, "optB88-vdW": -0.56}, {"member": "bare TiN(100)", "r²SCAN+rVV10": -0.42, "rev-vdW-DF2": -0.33, "optB88-vdW": -0.54}]}, {"quantity": "the energy of the fastest reaction's top on the full layer, from the reactants, in eV", "methods_and_checks": ["Plane-wave PAW DFT on slabs in the DFT code. Learned potentials proposed the structures, r²SCAN+rVV10 converged them, and any other method is a single point on those. Energies have no zero-point terms. Each member has the fastest of its searched reactions, by transition-state theory at 250 °C and 10 Pa, so the sort can change along the series. A product can fall back until its by-product leaves, or until a further step uses it up, which is assumed to take a second. An H atom that splits off an arriving molecule on a metal is assumed not to return. The layer is one packing in a small periodic cell, on an ideal slab, and a missing molecule repeats in every cell. A real layer has a range of gaps, and boundaries and dirt, and can spread aside to make room. A co-reactant can also change it, as by hydrolysing a silane's remaining ligands. So these numbers don't say whether a real film grows. No barrier in a layer has been checked against a measurement. Forty cases on layers were searched again, from another seed and with twice the effort. In r²SCAN+rVV10, 76 bound states moved by 0.06 eV on average (5% of the binding), and three were lower by 0.2 to 0.9 eV. 126 reactions' tops moved by 0.15 eV (13% of their mean distance from the gas's level): 12 were lower by 0.2 to 1.3 eV, and 14 higher by 0.2 to 1.0. So the fastest rate at 250 °C moved over a hundredfold on 17 of 75 faces. Both searches share their potentials and their rules for sites, and can miss the same path. These are calculated steps on ideal slabs, and no forecast of whether or where a film grows, even where the methods agree. A rule that we built on such steps called 22 of 50 published cases of selective deposition rightly (44%), where always saying “no selectivity” gets 25."], "members": [{"member": "a disordered RuO₂ layer on Ru(0001), with 3.8 OH per nm² (a model of ruthenium's native oxide)", "note": "Ru(tmm)(CO)₃ → Ru(tmm)(CO)₂* + CO. Its top is a constrained structure, and no saddle. The path was still rising at its top, so the true one may be higher, unless that rise was only the springs' strain.", "r²SCAN+rVV10": 0.41, "rev-vdW-DF2": 0.78, "optB88-vdW": 0.37}, {"member": "amorphous MoO₃ with 4.1 OH per nm² (a model of molybdenum's native oxide)", "note": "O–H* + Ru(tmm)(CO)₃ → O–Ru(CO)₃(tmm·H)*. Its top is a constrained structure, and no saddle.", "r²SCAN+rVV10": 0.16, "rev-vdW-DF2": 0.18, "optB88-vdW": -0.1, "HSE06-D3(BJ)": 0.35}, {"member": "amorphous TiO₂ with 4.1 OH per nm²", "note": "O–H* + Ru(tmm)(CO)₃ → O–Ru(CO)₃(tmm·H)*. Somewhere on its path other bonds changed too, or an inhibitor was pushed up.", "r²SCAN+rVV10": 0.28, "rev-vdW-DF2": 0.42, "optB88-vdW": 0.14, "HSE06-D3(BJ)": 0.31, "ωB97M-V": 0.46}, {"member": "bare C54-TiSi₂(001)", "note": "Ru(tmm)(CO)₃ → Ru(tmm)(CO)₂* + CO*. Its top is a constrained structure, and no saddle. Somewhere on its path other bonds changed too, or an inhibitor was pushed up.", "r²SCAN+rVV10": 1.75, "rev-vdW-DF2": 1.92, "optB88-vdW": 1.74}, {"member": "bare Cu(111)", "note": "Ru(tmm)(CO)₃ → Ru(tmm)(CO)₂* + CO*.", "r²SCAN+rVV10": 2.32, "rev-vdW-DF2": 2.32, "optB88-vdW": 1.92}, {"member": "bare Mo(110)", "note": "Ru(tmm)(CO)₃ → C₇H₅O₃Ru* + H*, by C–H scission.", "r²SCAN+rVV10": 1.92, "rev-vdW-DF2": 2.13, "optB88-vdW": 2.15}, {"member": "bare Pt(111)", "note": "Ru(tmm)(CO)₃ → C₇H₅O₃Ru* + H*, by C–H scission. Somewhere on its path inhibitors have moved across the face, with no barrier calculated for that.", "r²SCAN+rVV10": 1.22, "rev-vdW-DF2": 1.62, "optB88-vdW": 1.46}, {"member": "bare Ru(0001)", "note": "Ru(tmm)(CO)₃ → C₇H₅O₃Ru* + H*, by C–H scission. Its top is a constrained structure, and no saddle.", "r²SCAN+rVV10": 4.12, "rev-vdW-DF2": 4.24, "optB88-vdW": 4.11}, {"member": "bare TiN(100)", "note": "Ru(tmm)(CO)₃ → Ru(tmm)(CO)₂* + CO*.", "r²SCAN+rVV10": 1.42, "rev-vdW-DF2": 1.47, "optB88-vdW": 1.18}]}, {"quantity": "the whole precursor's adsorption energy on the layer with one molecule missing, in eV", "methods_and_checks": ["Plane-wave PAW DFT on slabs in the DFT code. Learned potentials proposed the structures, r²SCAN+rVV10 converged them, and any other method is a single point on those. Energies have no zero-point terms. Each member has the fastest of its searched reactions, by transition-state theory at 250 °C and 10 Pa, so the sort can change along the series. A product can fall back until its by-product leaves, or until a further step uses it up, which is assumed to take a second. An H atom that splits off an arriving molecule on a metal is assumed not to return. The layer is one packing in a small periodic cell, on an ideal slab, and a missing molecule repeats in every cell. A real layer has a range of gaps, and boundaries and dirt, and can spread aside to make room. A co-reactant can also change it, as by hydrolysing a silane's remaining ligands. So these numbers don't say whether a real film grows. No barrier in a layer has been checked against a measurement. Forty cases on layers were searched again, from another seed and with twice the effort. In r²SCAN+rVV10, 76 bound states moved by 0.06 eV on average (5% of the binding), and three were lower by 0.2 to 0.9 eV. 126 reactions' tops moved by 0.15 eV (13% of their mean distance from the gas's level): 12 were lower by 0.2 to 1.3 eV, and 14 higher by 0.2 to 1.0. So the fastest rate at 250 °C moved over a hundredfold on 17 of 75 faces. Both searches share their potentials and their rules for sites, and can miss the same path. These are calculated steps on ideal slabs, and no forecast of whether or where a film grows, even where the methods agree. A rule that we built on such steps called 22 of 50 published cases of selective deposition rightly (44%), where always saying “no selectivity” gets 25."], "members": [{"member": "a disordered RuO₂ layer on Ru(0001), with 3.8 OH per nm² (a model of ruthenium's native oxide)", "r²SCAN+rVV10": -1.29, "rev-vdW-DF2": -0.85, "optB88-vdW": -1.19}, {"member": "amorphous MoO₃ with 4.1 OH per nm² (a model of molybdenum's native oxide)", "r²SCAN+rVV10": -0.8, "rev-vdW-DF2": -0.66, "optB88-vdW": -0.92, "HSE06-D3(BJ)": -0.79}, {"member": "amorphous TiO₂ with 4.1 OH per nm²", "r²SCAN+rVV10": -0.69, "rev-vdW-DF2": -0.56, "optB88-vdW": -0.81, "HSE06-D3(BJ)": -0.78, "ωB97M-V": -0.69}, {"member": "bare C54-TiSi₂(001)", "r²SCAN+rVV10": -0.66, "rev-vdW-DF2": -0.57, "optB88-vdW": -0.83}, {"member": "bare Cu(111)", "r²SCAN+rVV10": -0.59, "rev-vdW-DF2": -0.49, "optB88-vdW": -0.75}, {"member": "bare Mo(110)", "r²SCAN+rVV10": -0.58, "rev-vdW-DF2": -0.44, "optB88-vdW": -0.64}, {"member": "bare Pt(111)", "note": "It binds more strongly beyond a barrier to its entry.", "r²SCAN+rVV10": -0.61, "rev-vdW-DF2": -0.46, "optB88-vdW": -0.72}, {"member": "bare Ru(0001)", "r²SCAN+rVV10": -0.4, "rev-vdW-DF2": -0.25, "optB88-vdW": -0.47}, {"member": "bare TiN(100)", "r²SCAN+rVV10": -0.48, "rev-vdW-DF2": -0.39, "optB88-vdW": -0.6}]}, {"quantity": "the energy of the fastest reaction's top on the layer with one molecule missing, from the reactants, in eV", "methods_and_checks": ["Plane-wave PAW DFT on slabs in the DFT code. Learned potentials proposed the structures, r²SCAN+rVV10 converged them, and any other method is a single point on those. Energies have no zero-point terms. Each member has the fastest of its searched reactions, by transition-state theory at 250 °C and 10 Pa, so the sort can change along the series. A product can fall back until its by-product leaves, or until a further step uses it up, which is assumed to take a second. An H atom that splits off an arriving molecule on a metal is assumed not to return. The layer is one packing in a small periodic cell, on an ideal slab, and a missing molecule repeats in every cell. A real layer has a range of gaps, and boundaries and dirt, and can spread aside to make room. A co-reactant can also change it, as by hydrolysing a silane's remaining ligands. So these numbers don't say whether a real film grows. No barrier in a layer has been checked against a measurement. Forty cases on layers were searched again, from another seed and with twice the effort. In r²SCAN+rVV10, 76 bound states moved by 0.06 eV on average (5% of the binding), and three were lower by 0.2 to 0.9 eV. 126 reactions' tops moved by 0.15 eV (13% of their mean distance from the gas's level): 12 were lower by 0.2 to 1.3 eV, and 14 higher by 0.2 to 1.0. So the fastest rate at 250 °C moved over a hundredfold on 17 of 75 faces. Both searches share their potentials and their rules for sites, and can miss the same path. These are calculated steps on ideal slabs, and no forecast of whether or where a film grows, even where the methods agree. A rule that we built on such steps called 22 of 50 published cases of selective deposition rightly (44%), where always saying “no selectivity” gets 25."], "members": [{"member": "a disordered RuO₂ layer on Ru(0001), with 3.8 OH per nm² (a model of ruthenium's native oxide)", "note": "Ru(tmm)(CO)₃ → Ru(tmm)(CO)₂* + CO. Its top is a constrained structure, and no saddle. Its products apart lie higher still.", "r²SCAN+rVV10": -0.17, "rev-vdW-DF2": 0.25, "optB88-vdW": -0.15}, {"member": "amorphous MoO₃ with 4.1 OH per nm² (a model of molybdenum's native oxide)", "note": "O–H* + Ru(tmm)(CO)₃ → O–Ru(CO)₃(tmm·H)*. Its top is a constrained structure, and no saddle.", "r²SCAN+rVV10": -0.04, "rev-vdW-DF2": 0.11, "optB88-vdW": -0.15, "HSE06-D3(BJ)": 0.18}, {"member": "amorphous TiO₂ with 4.1 OH per nm²", "note": "O–H* + Ru(tmm)(CO)₃ → O–Ru(CO)₃(tmm·H)*.", "r²SCAN+rVV10": 0.21, "rev-vdW-DF2": 0.33, "optB88-vdW": 0.02, "HSE06-D3(BJ)": 0.21, "ωB97M-V": 0.45}, {"member": "bare C54-TiSi₂(001)", "note": "Ru(tmm)(CO)₃ → Ru(CO)₃* + tmm*. Its top is a constrained structure, and no saddle. Somewhere on its path inhibitors have moved across the face, with no barrier calculated for that. Somewhere on its path other bonds changed too, or an inhibitor was pushed up.", "r²SCAN+rVV10": 1.31, "rev-vdW-DF2": 1.09, "optB88-vdW": 1.03}, {"member": "bare Cu(111)", "note": "Ru(tmm)(CO)₃ → Ru(tmm)(CO)₂* + CO*. Somewhere on its path inhibitors have moved across the face, with no barrier calculated for that.", "r²SCAN+rVV10": 0.97, "rev-vdW-DF2": 1.6, "optB88-vdW": 1.44}, {"member": "bare Mo(110)", "note": "Ru(tmm)(CO)₃ → C₇H₅O₃Ru* + H*, by C–H scission. Somewhere on its path inhibitors have moved across the face, with no barrier calculated for that.", "r²SCAN+rVV10": 0.69, "rev-vdW-DF2": 0.78, "optB88-vdW": 0.64}, {"member": "bare Pt(111)", "note": "Ru(tmm)(CO)₃ → Ru(tmm)(CO)₂* + CO*. Its top is a constrained structure, and no saddle. Somewhere on its path inhibitors have moved across the face, with no barrier calculated for that.", "r²SCAN+rVV10": -0.27, "rev-vdW-DF2": 0.17, "optB88-vdW": -0.04}, {"member": "bare Ru(0001)", "note": "Ru(tmm)(CO)₃ → C₇H₅O₃Ru* + H*, by C–H scission. Its top is a constrained structure, and no saddle. Somewhere on its path inhibitors have moved across the face, with no barrier calculated for that.", "r²SCAN+rVV10": 1.94, "rev-vdW-DF2": 2.29, "optB88-vdW": 2.33}, {"member": "bare TiN(100)", "note": "Ru(tmm)(CO)₃ → Ru(tmm)(CO)₂* + CO*.", "r²SCAN+rVV10": 1.4, "rev-vdW-DF2": 1.56, "optB88-vdW": 1.21}]}]}